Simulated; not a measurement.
{"formula": "CaSi6N8", "space_group": "Imm2", "property": "lattice thermal conductivity", "of": {"temperature_K": 300}, "method": {"name": "harmonic phonons by finite displacements in r²SCAN", "program": "Our DFT code for the forces and phonopy 4.13 for the interpolation, with our own scripts for the force constants and sums", "known_error": "In our tests of r²SCAN, 11 of 136 crystals with a measured structure had an imaginary mode, and in 7 crystals whose lowest mode was at 20i to 73i cm⁻¹, VASP's lay within 9 cm⁻¹ of it."}, "notes": ["Wavevectors q are in the reciprocal axes of the conventional cell. After ≡ comes the shortest equivalent one.", "The remaining notes are on the crystal's structure and ground state.", "The gap in r²SCAN is typically 20 to 30% too narrow, by our tests."], "caution": "Some of these results are doubtful; see the notes after them.", "structure": {"cell": {"a": 7.905, "b": 9.228, "c": 4.811}, "sites": [["Ca", "2a", 0, 0, 0], ["Si", "4d", 0, 0.3723, 0.4397], ["Si", "8e", 0.2025, 0.3386, 0.9307], ["N", "4c", 0.2112, 0, 0.3553], ["N", "4d", 0, 0.3154, 0.7854], ["N", "8e", 0.1803, 0.3016, 0.2839]], "relaxed_in": "r²SCAN", "starting_structure": "a guess, made by putting other elements into another crystal's structure, and relaxing or resizing it with learned potentials"}, "values": {"conductivity_W_per_m_K": null}, "ground_state": {"method": "r²SCAN", "program": "our DFT code", "energy_above_hull_meV_per_atom": 43, "magnetic_order": "none"}, "notes_on_the_results": {"notes": ["No conductivity was calculated, since the Boltzmann equation needs every phonon to be real.", "There are imaginary modes at 1 of the 5 wavevectors that were calculated. The lowest calculated mode is 45i cm⁻¹ at the zone-boundary point q = (0, 0, 1) ≡ (0, 1, 0). It has 59% of its kinetic energy on N and 41% on Si. N moves furthest. So the crystal would distort at 0 K, unless zero-point motion prevents it. Heat can make such a structure stable, which harmonic phonons can't show."]}, "run_times": {"this_property": ["Our DFT code, r²SCAN single point, 27 runs (15 atoms, 64 k-points): 9 to 17 s each on 4 vCPUs (AMD EPYC), summing to 5.7 min.", "Our DFT code, r²SCAN single point, 85 runs (30 atoms, 32 k-points): 5 to 11 s each on 16 vCPUs (AMD EPYC), summing to 12 min.", "Our DFT code, r²SCAN DFPT permittivity and Born charges with their ground state (15 atoms, 72 k-points, further k-points of its own for the field's response): 11 s on 16 vCPUs (AMD EPYC).", "phonopy, phonon spectrum and thermal properties from given force constants (15 atoms): 6 s on 4 vCPUs (AMD EPYC).", "phonopy, phonon density of states from given force constants (15 atoms): 3 s on 4 vCPUs (AMD EPYC).", "Together these used 3.6 vCPU-hours."]}}